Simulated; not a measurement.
{"formula": "La3CrSe6", "space_group": "Pnnm", "property": "magnetic ground state among collinear orders", "method": {"name": "r²SCAN+rVV10", "program": "dft", "known_error": "On insulators without a U in our tests, it told rightly whether a magnet has a net moment or is an antiferromagnet in 124 of 135, missed measured ordered moments by 0.4 μB on average, and gave an order to 9 of 22 that really have none. Its competing phases and elements may have used any of our builds. Put on one zero, their energies agreed within 0.13 meV per atom in nine of ten, but about one magnetic run in fifty ended in another state."}, "notes": ["The moments are spins alone, and a site's is that within a sphere whose radius is about 0.4 of its atom's shortest bond.", "A label such as Cr1 counts that element's sites, in the structure's order.", "Without a U, the gap in r²SCAN+rVV10 of a compound with moments on an open d shell can be several times too narrow."], "caution": "Some of these results are doubtful; see the notes after them.", "values": {"magnetic_order": "ferromagnetic", "kind_of_order_is_decided_in_this_method": false, "net_moment_μB_per_formula_unit": 3.0, "magnetisation_T": 0.14, "site_moments_μB": {"Cr1": 2.91, "Cr2": 2.99, "Se5": -0.08, "Se6": -0.09}, "list_of_orders": [{"order": "parallel spins", "energy_meV_per_magnetic_atom": 0}, {"order": "spins opposed in none of the Cr1–Cr1 pairs at 4.11 Å, none of the Cr1–Cr2 pairs at 7.50 Å and half at 8.53 Å", "energy_meV_per_magnetic_atom": 0.2}, {"order": "spins opposed in none of the Cr1–Cr1 pairs at 4.11 Å, none of the Cr1–Cr2 pairs at 7.50 Å and all at 8.53 Å", "energy_meV_per_magnetic_atom": 0.5}, {"order": "spins opposed in all of the Cr1–Cr1 pairs at 4.11 Å, half of the Cr1–Cr2 pairs at 7.50 Å and none at 8.53 Å", "energy_meV_per_magnetic_atom": 33}]}, "structure": {"cell": {"a": 14.417, "b": 17.069, "c": 4.114}, "sites": [["La", "4g", 0.2383, 0.0939, 0], ["La", "4g", 0.324, 0.851, 0], ["La", "4g", 0.4437, 0.283, 0], ["Cr", "2a", 0, 0, 0], ["Cr", "2c", 0, 0.5, 0], ["Se", "4g", 0.0971, 0.2431, 0], ["Se", "4g", 0.1269, 0.9013, 0], ["Se", "4g", 0.1752, 0.4797, 0], ["Se", "4g", 0.1907, 0.7092, 0], ["Se", "4g", 0.4231, 0.5725, 0], ["Se", "4g", 0.4739, 0.0955, 0]], "relaxed_in": "r²SCAN+rVV10", "starting_structure": "a guess, made by putting other elements into another crystal's structure, and relaxing or resizing it with learned potentials"}, "ground_state": {"method": "r²SCAN+rVV10", "program": "dft", "energy_above_hull_meV_per_atom": 14}, "notes_on_the_results": {"notes": ["By their coarse meshes of k-points, the list's energies can be several meV off.", "The magnetic order is undecided, since the lowest states are too close to rank with confidence. One of them has opposed spins and no net moment, and the values are for another.", "This is the lowest state found from 13 collinear starts. The list's distances and energies, per Cr, are from rougher runs with fewer k-points, on the structure relaxed from parallel spins. With the full k-points, and relaxed only where that promised a gain, the best other state of short period (spins opposed in none of the Cr1–Cr1 pairs at 4.11 Å, none of Cr1–Cr2 at 7.50 Å and all at 8.53 Å) lies 0.5 meV per Cr higher. An order that turns over less often, as with two layers up and two down, or unevenly, as with one spin in four, lies closer to parallel spins, at +0.2 meV per Cr with the full k-points, but isn't counted as the best other state. The gap depends on the order: in r²SCAN+rVV10 and on the same k-points, another state, with opposed spins and no net moment, has a gap that is 0.09 eV wider. The list leaves out further states, from +2.3 up."]}}